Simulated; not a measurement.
{"formula": "CsAuPaTe3", "space_group": "Cmcm", "property": "magnetic ordering temperature, exchange couplings and magnons", "method": {"name": "r²SCAN linear response, with a classical Monte Carlo", "program": "The DFT code and UppASD 6.0.2", "known_error": "Our tests had too few crystals with such spins to give its error."}, "notes": ["The spins are turned slightly, with all the electrons free to relax, and the energy is mapped on E = −Σ J e·e over pairs of unit vectors, so a positive J favours parallel spins.", "The response is on a k-mesh of 45 points, with 252 empty bands and a smearing of 0.05 eV.", "The Curie–Weiss temperature is much rougher than an ordering temperature, and can have the wrong sign where couplings compete.", "With the same couplings, quantum spins S would have mean-field and Curie–Weiss temperatures (S + 1)/S times as large as these classical ones.", "The remaining notes are on the crystal's structure and ground state.", "Few compounds of Pa have been made, so a missing competing phase is likelier than usual.", "A partly filled 5f shell has several states in r²SCAN, and a calculation can end in one that is up to 0.1 eV per atom above the lowest, with another gap and another ranking of the magnetic orders.", "With moments on an open 5f shell, the gap in r²SCAN+rVV10 was typically one to two thirds of HSE06's in our tests, both without spin–orbit coupling, which may narrow them.", "With spin–orbit coupling a gap in r²SCAN+rVV10 is usually too narrow, so it needn't be nearer the real one than the gap without.", "r²SCAN+rVV10 can choose the wrong magnetic order, or give one to a crystal that really has none."], "caution": "Some of these results are doubtful; see the notes after them.", "values": {"neel_temperature_K": null}, "structure": {"cell": {"a": 4.446, "b": 16.678, "c": 11.502}, "sites": [["Cs", "4c", 0, 0.2503, 0.25], ["Au", "4c", 0, 0.5375, 0.25], ["Pa", "4a", 0, 0, 0], ["Te", "4c", 0, 0.9345, 0.25], ["Te", "8f", 0, 0.3736, 0.5483]], "relaxed_in": "r²SCAN+rVV10", "starting_structure": "a guess, made by putting other elements into another crystal's structure, and relaxing or resizing it with learned potentials"}, "ground_state": {"method": "r²SCAN+rVV10", "program": "dft", "energy_above_hull_meV_per_atom": 0, "magnetic_order": "antiferromagnetic"}, "notes_on_the_results": {"notes": ["Because of the f moments of Pa, none of the figures below is given as a value.", "In this calculation it is an insulator. Its spins are Pa 1.04 μB, with what they induce around them. Spin–orbit coupling is left out, and the functional describes the f moments of Pa badly, so what follows may be far from the truth.", "The chief couplings in meV, each with the first atom's number of such neighbours and how their spins lie: Pa–Pa −1.43 (2 at 4.45 Å, opposed), −1.34 (2 at 5.75 Å, opposed), +0.17 (4 at 7.27 Å, parallel), −0.31 (2 at 8.89 Å, parallel), −0.03 (4 at 10.68 Å, half opposed). They are chosen by strength, number and nearness, and the strongest left out is Pa–Pa −0.10 (2 at 11.50 Å, parallel).", "All of one atom's couplings add up to: Pa +5.68 meV. In such a sum each counts as positive where it favours this order. The model fades them out between 7 and 14 Å, and each sum is of the faded ones, though the chief couplings are given whole. In the model, parallel spins lie 5.6 meV per spin above this order, with the structure held.", "This order isn't quite stable in the model, but cooling it in UppASD finds nothing that is lower by a thousandth of its energy.", "In a classical Monte Carlo (UppASD) it orders at 7.2 K, against 22 K in mean field. In one direction its order has next to no stiffness, since its layers or chains are hardly coupled or since couplings cancel, and a lone layer or chain of such spins never quite orders. So the Monte Carlo's figure is only an estimate: the temperature at which the order spreads across the finite sample that was simulated, or across one of its layers. Whether and where the real crystal orders would depend on its anisotropy and on quantum fluctuations, which are left out. The Curie–Weiss temperature is −21 K for these classical spins.", "Magnons, by UppASD's linear spin-wave theory without anisotropy: their band is 13 meV wide, and long waves travel at 7.1 km/s in the fastest direction. The long waves' speed in the slowest direction couldn't be settled.", "In our tests this response put near neighbours' couplings up to about 4 meV too far in favour of the order that it started from. With couplings as weak as these, that can decide whether the order is stable, and raise its temperature and its magnons' energies and speeds.", "The remaining notes are on the crystal's structure and ground state.", "The ground state's moments on protactinium are the spins alone, without the orbital moments that spin–orbit coupling brings. The real moments on protactinium, and their order, may be quite different, or they may vanish.", "The ground state's band edges weren't searched for again with spin–orbit coupling, so its gap with that may be too wide."]}, "run_times": {"this_property": ["r²SCAN single point (24 atoms, 20 k-points, spin-polarised, light settings): 17 s on 16 vCPUs (AMD EPYC).", "r²SCAN single point with exchange couplings (24 atoms, 45 k-points, spin-polarised): 23 min on 32 vCPUs (Intel Xeon).", "UppASD, classical Heisenberg Monte Carlo temperature scan with the model's ground state and spin waves (4 spins and 100 couplings per cell, supercells of some thousands of spins): 21 s on 16 vCPUs (AMD EPYC).", "Together these used 13 vCPU-hours."]}}